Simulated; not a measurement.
{"material": "P6₃mc InN(10-10) on P-3m1 CaCd₂Sb₂(10-11)", "family": "junctions of semiconductors and insulators", "design": {"substrate": "CaCd2Sb2", "film": "InN", "fit": 1}, "method": "One abrupt interface between two stoichiometric slabs in vacuum, at 0 K, with the film strained to the substrate. Indices are on the axes of each space group's standard setting. Each crystal was relaxed beforehand in r²SCAN+rVV10 in VASP. The learned potential PET-MAD ranked its faces and endings, and with D3 chose the arrangement, and but for magnetic metals and some other magnets set the film's thinning and inner displacements and each slab's far face, which DFT holds as they are. r²SCAN+rVV10 in our DFT code (PAW, 480 eV, dipole correction) relaxed up to 6 Å on each side of the interface, and the same atoms of each slab alone, for up to three pairs of endings. The values are those of the pair with the highest work of separation less the cost of its two cuts, which is the potential's less what the bare slabs gain in DFT. Band edges are those of the unstrained bulk crystals in HSE06, plus any spin–orbit shift from r²SCAN in VASP, lined up by the atoms' potentials in each slab's middle, and followed to the interface along any field there.", "check_against_measurements": {"summary": "The valence offsets were compared with published measurements on 103 pairs, whatever face was measured, and the conduction offsets on 40, many of them derived from measured gaps. They were 0.91 and 0.93 eV off (root mean square). Half of the valence offsets were within 0.38 eV, but 19 missed by over 1 eV, and the worst by 3.9 eV. Sorted afterwards, those with a face that is said to be made neutral by a partly filled plane, or with a warning of a field, did no better than predicting no change, and those with a gap of over 6 eV were about 1.2 eV off. The work and the dipole are unchecked. About a fifth of the library was added after this comparison: most of its magnets, ordered alloys and semimetals, every crystal of over 24 atoms, and those with Pr, Nd or a noble gas.", "properties": {"valence offset": {"bar": "missed, with a mean error in a change of 0.92 eV, against a bar of 0.35 and 1.76 for predicting no change", "least_change_taken_as_resolved": "0.95 eV"}, "conduction offset": {"bar": "missed, with a mean error in a change of 0.70 eV, against a bar of 0.35 and 1.42 for predicting no change", "least_change_taken_as_resolved": "0.95 eV"}}}, "warnings": ["Nothing tests how far the two crystals would react in time, or whether this interface could be grown. Other faces, endings or oxygen contents can give very different values."], "caution": "Some of these results are doubtful; see the notes after them.", "substrate": {"formula": "CaCd2Sb2", "space_group": "P-3m1", "lattice_lengths_A": [4.666, 4.666, 7.579], "face": "(10-11)", "cells_in_the_ending": 1, "outer_planes_before_relaxing": "Cd, Sb at 0.7 Å, Ca at 1.1 Å, Sb at 1.4 Å", "on_the_relaxed_bare_face": "each element's outermost atom lies at a depth of 0.0 Å for Cd, 0.0 Å for Sb and 0.6 Å for Ca", "hse06_gap_eV": 0.58, "r2scan_rvv10_gap_without_spin_orbit_coupling_eV": 0.54, "spin_orbit_coupling_included": true, "bare_ionisation_energy_eV": 3.87, "bare_electron_affinity_eV": 3.29}, "film": {"formula": "InN", "space_group": "P6_3mc", "lattice_lengths_A": [3.54, 3.54, 5.723], "face": "(10-10)", "cells_in_the_ending": 1, "outer_planes_before_relaxing": "InN, InN at 1.0 Å", "on_the_relaxed_bare_face": "each element's outermost atom lies at a depth of 0.0 Å for N and 0.2 Å for In", "note": "The lattice lengths are the unstrained crystal's, and the bare levels the strained film's.", "hse06_gap_eV": 0.68, "r2scan_rvv10_gap_without_spin_orbit_coupling_eV": 0.04, "spin_orbit_coupling_included": true, "bare_ionisation_energy_eV": 5.82, "bare_electron_affinity_eV": 5.14}, "fit": "4 cells of InN(10-10) on 2 of CaCd₂Sb₂(10-11), with [2-423] along [2-1-1-3], in 80.1 Å² and 198 atoms; the film is strained by +3.2% and −4.2% in the plane and +0.3% along its normal", "values": {"valence_offset_eV": -1.28, "conduction_offset_eV": -1.17, "work_of_separation_J_per_m2": 1.11, "shortest_distance_across_A": 2.15, "interface_dipole_eV": 0.68, "alignment": "a broken gap (type III), with the lower conduction edge in InN and the higher valence edge in CaCd₂Sb₂"}, "standard_errors": {"valence_offset_eV": 0.2, "conduction_offset_eV": 0.2, "interface_dipole_eV": 0.2}, "definitions": {"valence_offset_eV": "The film's valence edge less the substrate's.", "conduction_offset_eV": "The film's conduction edge less the substrate's.", "work_of_separation_J_per_m2": "The energy to part the interface into two relaxed slabs, with the film still strained.", "shortest_distance_across_A": "The shortest distance between an atom of the substrate and one of the film.", "interface_dipole_eV": "How far joining raises the film's levels against the substrate's, from where a common vacuum level puts them.", "standard_errors": "Rough allowances for tied endings, a field in a slab, charge in r²SCAN's bands or a semimetal's gap on the k-mesh. They aren't statistical, and leave out the method's own error."}, "search": ["the learned potential PET-MAD, with D3's dispersion, relaxed 32 placings, and has a work of separation of 1.20 J/m² for this one", "CaCd₂Sb₂ ends, before relaxing and in one cell of its face, in Cd, Sb at 0.7 Å, Ca at 1.1 Å, Sb at 1.4 Å", "InN ends, before relaxing and in one cell of its face, in InN, InN at 1.0 Å"], "other_endings": [], "bonding": "shortest distance across 2.15 Å (N–Sb, the film's atom first); contacts within 1.17 times their covalent radii and 0.7 Å of both atoms' shortest: N–Sb 1.2 per nm² at 2.15 Å, N–Cd 1.2 per nm² at 2.25 Å, N–Ca 2.5 per nm² at 2.31–2.39 Å, In–Sb 3.7 per nm² at 2.85–3.16 Å, In–Ca 1.2 per nm² at 3.02 Å", "structure": {"cell_A": [[2.333, 8.589, 0.0], [-9.332, 0.0, 0.0], [0.0, 0.0, 60.48]], "symbols": "Cd Sb Ca Sb Cd Cd Sb Ca Sb Cd Cd Sb Ca Sb Cd Cd Sb Ca Sb Cd Cd Sb Ca Sb Cd Cd Sb Ca Sb Cd Cd Sb Ca Sb Cd Cd Sb Ca Sb Cd Cd Sb Ca Sb Cd Cd Sb Ca Sb Cd Cd Sb Ca Sb Cd Cd Sb Ca Sb Cd Cd Sb Ca Sb Cd Cd Sb Ca Sb Cd In N In N In N In N In N In N In N In N In N In N In N In N In N In N In N In N In N In N In N In N In N In N In N In N In N In N In N In N In N In N In N In N In N In N In N In N In N In N In N In N In N In N In N In N In N In N In N In N In N In N In N In N In N In N In N In N In N In N In N In N In N In N In N In N", "substrate_atoms": 70, "positions_from_the_learned_potential_A": [[-4.67, 2.03, 6.66], [-2.34, 3.58, 6.77], [-4.67, 5.71, 7.35], [-2.34, 7.91, 7.39], [-2.34, 0.67, 8.39], [-2.33, 3.91, 9.63], [-4.67, 5.42, 10.47], [-2.33, 7.67, 10.74], [-2.33, 1.3, 11.13], [-4.67, 2.83, 11.84], [-4.67, 5.83, 13.3], [-2.33, 7.36, 14.01], [-2.33, 0.98, 14.35], [-4.67, 3.2, 14.7], [-2.33, 4.73, 15.41], [-2.33, 7.73, 16.86], [-2.33, 0.67, 17.57], [-4.67, 2.89, 17.92], [-2.33, 5.1, 18.26], [-4.67, 6.63, 18.97], [-2.33, 1.04, 20.43], [-4.67, 2.57, 21.14], [-2.33, 4.79, 21.48], [-4.67, 7.0, 21.83], [-2.33, 8.53, 22.54], [-4.67, 2.94, 23.99], [-2.33, 4.53, 24.69], [-4.71, 6.73, 24.98], [-4.72, 0.25, 25.47], [-2.4, 1.79, 25.7], [-2.3, 4.97, 27.5], [-4.63, 6.72, 28.31], [-1.76, 7.97, 28.87], [-2.41, 2.19, 28.56], [-4.5, 4.0, 29.33], [-0.0, 2.03, 6.66], [-7.0, 3.58, 6.77], [-0.0, 5.71, 7.35], [-7.0, 7.91, 7.39], [-7.0, 0.67, 8.39], [-7.0, 3.91, 9.63], [0.0, 5.42, 10.47], [-7.0, 7.67, 10.74], [-7.0, 1.3, 11.13], [0.0, 2.83, 11.84], [-0.0, 5.83, 13.3], [-7.0, 7.36, 14.01], [-7.0, 0.98, 14.35], [-0.0, 3.2, 14.7], [-7.0, 4.73, 15.41], [-7.0, 7.73, 16.86], [-7.0, 0.67, 17.57], [-0.0, 2.89, 17.92], [-7.0, 5.1, 18.26], [0.0, 6.63, 18.97], [-7.0, 1.04, 20.43], [0.0, 2.57, 21.14], [-7.0, 4.79, 21.48], [-0.0, 7.0, 21.83], [-7.0, 8.53, 22.54], [-0.0, 2.94, 23.99], [-6.97, 4.42, 24.66], [0.05, 6.66, 25.03], [-0.01, 0.31, 25.45], [-6.97, 1.81, 26.2], [-6.63, 4.98, 27.37], [0.32, 5.74, 28.63], [2.11, 8.52, 29.05], [-6.53, 1.98, 29.49], [0.34, 2.91, 28.13], [-3.84, 4.33, 53.56], [-6.04, 7.07, 53.82], [-4.24, 7.68, 52.89], [-2.85, 6.05, 52.82], [-5.38, 3.37, 50.71], [-7.51, 6.01, 50.76], [-5.69, 6.61, 49.76], [-4.3, 4.95, 49.75], [-3.93, 4.45, 47.69], [-6.05, 7.09, 47.68], [-4.22, 7.67, 46.68], [-2.84, 6.02, 46.68], [-5.39, 3.38, 44.61], [-7.51, 6.02, 44.61], [-5.68, 6.6, 43.6], [-4.3, 4.95, 43.6], [-3.93, 4.45, 41.54], [-6.05, 7.09, 41.54], [-4.22, 7.67, 40.53], [-2.84, 6.02, 40.53], [-5.39, 3.38, 38.46], [-7.51, 6.02, 38.46], [-5.68, 6.6, 37.45], [-4.3, 4.95, 37.45], [-3.91, 4.46, 35.4], [-6.07, 7.09, 35.39], [-4.22, 7.62, 34.45], [-2.81, 5.99, 34.32], [-5.36, 3.39, 32.46], [-7.49, 6.0, 32.25], [-5.59, 6.52, 31.32], [-4.29, 4.85, 31.38], [-0.92, 6.48, 53.56], [-5.46, 0.63, 53.82], [-3.66, 1.24, 52.89], [0.07, 8.19, 52.82], [-2.46, 5.52, 50.71], [-4.59, 8.16, 50.76], [-5.11, 0.17, 49.76], [-1.39, 7.1, 49.75], [-1.01, 6.6, 47.69], [-5.47, 0.65, 47.68], [-3.64, 1.23, 46.68], [0.07, 8.17, 46.68], [-2.47, 5.53, 44.61], [-4.59, 8.17, 44.61], [-5.1, 0.16, 43.6], [-1.38, 7.09, 43.6], [-1.01, 6.6, 41.54], [-5.47, 0.65, 41.54], [-3.64, 1.23, 40.53], [0.07, 8.17, 40.53], [-2.47, 5.53, 38.46], [-4.59, 8.17, 38.46], [-5.1, 0.16, 37.45], [-1.38, 7.09, 37.45], [-1.02, 6.6, 35.39], [-5.47, 0.64, 35.37], [-3.59, 1.2, 34.46], [0.1, 8.12, 34.33], [-2.43, 5.56, 32.2], [-4.66, 8.13, 32.39], [-5.16, 0.21, 31.61], [-1.48, 7.23, 31.14], [-6.75, 2.19, 53.56], [0.37, 4.92, 53.82], [-7.16, 5.54, 52.89], [-5.77, 3.9, 52.82], [-8.3, 1.22, 50.71], [-1.09, 3.87, 50.76], [0.73, 4.46, 49.76], [-7.22, 2.81, 49.75], [-6.85, 2.31, 47.69], [0.37, 4.94, 47.68], [-7.14, 5.53, 46.68], [-5.76, 3.87, 46.68], [-8.3, 1.23, 44.61], [-1.09, 3.87, 44.61], [0.73, 4.45, 43.6], [-7.22, 2.8, 43.6], [-6.85, 2.31, 41.54], [0.37, 4.94, 41.54], [-7.14, 5.53, 40.53], [-5.76, 3.87, 40.53], [-8.3, 1.23, 38.46], [-1.09, 3.87, 38.46], [0.73, 4.45, 37.45], [-7.22, 2.8, 37.45], [-6.86, 2.29, 35.41], [0.36, 4.95, 35.38], [-7.16, 5.55, 34.38], [-5.79, 3.89, 34.46], [-8.38, 1.18, 32.36], [-1.05, 3.88, 32.25], [0.76, 4.45, 31.24], [-7.19, 2.76, 31.36], [-0.34, 0.04, 53.56], [-2.54, 2.78, 53.82], [-0.74, 3.39, 52.89], [-8.68, 1.75, 52.82], [0.45, 7.66, 50.71], [-4.01, 1.72, 50.76], [-2.19, 2.32, 49.76], [-0.8, 0.66, 49.75], [-0.43, 0.16, 47.69], [-2.55, 2.8, 47.68], [-0.72, 3.38, 46.68], [-8.67, 1.73, 46.68], [0.44, 7.67, 44.61], [-4.01, 1.72, 44.61], [-2.18, 2.31, 43.6], [-0.8, 0.65, 43.6], [-0.43, 0.16, 41.54], [-2.55, 2.8, 41.54], [-0.72, 3.38, 40.53], [-8.67, 1.73, 40.53], [0.44, 7.67, 38.46], [-4.01, 1.72, 38.46], [-2.18, 2.31, 37.45], [-0.8, 0.65, 37.45], [-0.44, 0.16, 35.4], [-2.53, 2.81, 35.38], [-0.72, 3.41, 34.38], [-8.69, 1.74, 34.39], [0.4, 7.65, 32.22], [-3.96, 1.76, 32.4], [-2.1, 2.23, 31.37], [-0.74, 0.56, 31.22]], "relaxed_positions_A": [[-4.67, 2.03, 6.66], [-2.34, 3.58, 6.77], [-4.67, 5.71, 7.35], [-2.34, 7.91, 7.39], [-2.34, 0.67, 8.39], [-2.33, 3.91, 9.63], [-4.67, 5.42, 10.47], [-2.33, 7.67, 10.74], [-2.33, 1.3, 11.13], [-4.67, 2.83, 11.84], [-4.67, 5.83, 13.3], [-2.33, 7.36, 14.01], [-2.33, 0.98, 14.35], [-4.67, 3.2, 14.7], [-2.33, 4.73, 15.41], [-2.33, 7.73, 16.86], [-2.33, 0.67, 17.57], [-4.67, 2.89, 17.92], [-2.33, 5.1, 18.26], [-4.67, 6.63, 18.97], [-2.33, 1.04, 20.43], [-4.67, 2.57, 21.14], [-2.33, 4.79, 21.48], [-4.67, 7.0, 21.83], [-2.33, 8.53, 22.54], [-4.67, 2.94, 23.99], [-2.34, 4.54, 24.75], [-4.73, 6.73, 24.98], [-4.75, 0.24, 25.47], [-2.41, 1.76, 25.7], [-2.25, 4.99, 27.59], [-4.69, 6.66, 28.34], [-1.73, 7.97, 28.96], [-2.36, 2.22, 28.57], [-4.55, 3.96, 29.4], [-0.0, 2.03, 6.66], [-7.0, 3.58, 6.77], [-0.0, 5.71, 7.35], [-7.0, 7.91, 7.39], [-7.0, 0.67, 8.39], [-7.0, 3.91, 9.63], [0.0, 5.42, 10.47], [-7.0, 7.67, 10.74], [-7.0, 1.3, 11.13], [0.0, 2.83, 11.84], [0.0, 5.83, 13.3], [-7.0, 7.36, 14.01], [-7.0, 0.98, 14.35], [0.0, 3.2, 14.7], [-7.0, 4.73, 15.41], [-7.0, 7.73, 16.86], [-7.0, 0.67, 17.57], [0.0, 2.89, 17.92], [-7.0, 5.1, 18.26], [0.0, 6.63, 18.97], [-7.0, 1.04, 20.43], [0.0, 2.57, 21.14], [-7.0, 4.79, 21.48], [0.0, 7.0, 21.83], [-7.0, 8.53, 22.54], [0.0, 2.94, 23.99], [-6.97, 4.52, 24.54], [0.04, 6.68, 25.01], [-0.03, 0.29, 25.37], [-7.01, 1.87, 26.17], [-6.64, 4.79, 27.31], [0.39, 5.78, 28.68], [2.16, 8.62, 29.15], [-6.62, 1.99, 29.7], [0.43, 2.93, 27.92], [-3.83, 4.34, 53.64], [-6.04, 7.07, 53.9], [-4.23, 7.69, 52.98], [-2.84, 6.05, 52.9], [-5.37, 3.37, 50.79], [-7.5, 6.02, 50.84], [-5.68, 6.61, 49.84], [-4.3, 4.96, 49.84], [-3.92, 4.46, 47.77], [-6.04, 7.09, 47.77], [-4.22, 7.68, 46.76], [-2.84, 6.02, 46.76], [-5.38, 3.38, 44.7], [-7.5, 6.02, 44.69], [-5.67, 6.6, 43.68], [-4.29, 4.95, 43.69], [-3.92, 4.46, 41.62], [-6.04, 7.09, 41.62], [-4.22, 7.68, 40.61], [-2.84, 6.02, 40.61], [-5.38, 3.38, 38.55], [-7.5, 6.02, 38.54], [-5.67, 6.6, 37.54], [-4.29, 4.95, 37.54], [-3.9, 4.47, 35.48], [-6.05, 7.1, 35.48], [-4.21, 7.62, 34.51], [-2.8, 5.99, 34.39], [-5.33, 3.42, 32.57], [-7.49, 6.03, 32.33], [-5.59, 6.54, 31.37], [-4.29, 4.86, 31.44], [-0.91, 6.48, 53.64], [-5.45, 0.63, 53.9], [-3.65, 1.24, 52.98], [0.07, 8.2, 52.9], [-2.46, 5.52, 50.79], [-4.58, 8.16, 50.84], [-5.1, 0.17, 49.84], [-1.38, 7.1, 49.84], [-1.01, 6.6, 47.77], [-5.46, 0.65, 47.77], [-3.63, 1.23, 46.76], [0.08, 8.17, 46.76], [-2.47, 5.53, 44.7], [-4.59, 8.17, 44.69], [-5.09, 0.16, 43.68], [-1.38, 7.1, 43.69], [-1.01, 6.6, 41.62], [-5.46, 0.65, 41.62], [-3.63, 1.23, 40.61], [0.08, 8.17, 40.61], [-2.47, 5.53, 38.55], [-4.59, 8.17, 38.54], [-5.09, 0.16, 37.54], [-1.38, 7.1, 37.54], [-1.02, 6.6, 35.46], [-5.46, 0.64, 35.46], [-3.59, 1.21, 34.52], [0.1, 8.13, 34.41], [-2.43, 5.58, 32.24], [-4.66, 8.13, 32.47], [-5.17, 0.25, 31.63], [-1.48, 7.25, 31.22], [-6.75, 2.19, 53.64], [0.38, 4.93, 53.9], [-7.15, 5.54, 52.98], [-5.76, 3.9, 52.9], [-8.29, 1.22, 50.79], [-1.08, 3.87, 50.84], [0.73, 4.47, 49.84], [-7.21, 2.81, 49.84], [-6.84, 2.31, 47.77], [0.37, 4.95, 47.77], [-7.13, 5.53, 46.76], [-5.75, 3.88, 46.76], [-8.3, 1.24, 44.7], [-1.09, 3.87, 44.69], [0.74, 4.46, 43.68], [-7.21, 2.8, 43.69], [-6.84, 2.31, 41.62], [0.37, 4.95, 41.62], [-7.13, 5.53, 40.61], [-5.75, 3.88, 40.61], [-8.3, 1.24, 38.55], [-1.09, 3.87, 38.54], [0.74, 4.46, 37.54], [-7.21, 2.8, 37.54], [-6.86, 2.3, 35.49], [0.37, 4.96, 35.46], [-7.16, 5.56, 34.44], [-5.77, 3.91, 34.58], [-8.38, 1.19, 32.48], [-1.04, 3.9, 32.32], [0.78, 4.46, 31.29], [-7.19, 2.79, 31.61], [-0.33, 0.04, 53.64], [-2.54, 2.78, 53.9], [-0.73, 3.39, 52.98], [-8.68, 1.76, 52.9], [0.46, 7.67, 50.79], [-4.0, 1.72, 50.84], [-2.19, 2.32, 49.84], [-0.8, 0.66, 49.84], [-0.43, 0.16, 47.77], [-2.54, 2.8, 47.77], [-0.72, 3.38, 46.76], [-8.67, 1.73, 46.76], [0.45, 7.68, 44.7], [-4.0, 1.73, 44.69], [-2.18, 2.31, 43.68], [-0.79, 0.65, 43.69], [-0.43, 0.16, 41.62], [-2.54, 2.8, 41.62], [-0.72, 3.38, 40.61], [-8.67, 1.73, 40.61], [0.45, 7.68, 38.55], [-4.0, 1.73, 38.54], [-2.18, 2.31, 37.54], [-0.79, 0.65, 37.54], [-0.44, 0.16, 35.48], [-2.52, 2.81, 35.47], [-0.72, 3.43, 34.43], [-8.71, 1.75, 34.52], [0.4, 7.66, 32.29], [-3.94, 1.78, 32.48], [-2.1, 2.25, 31.42], [-0.74, 0.57, 31.33]], "largest_force_eV_per_A": 0.057}, "notes_on_the_results": {"warnings": ["The slab of InN carries a field, by which its levels are put 0.15 eV lower at the interface than in its middle. The values are less sure for that.", "r²SCAN all but closes InN's gap, so its edges are less sure.", "In r²SCAN's narrower gaps the two crystals' bands overlap, so charge that passes between them may make the offsets too small.", "The joined cell has rearranged, moving an atom of Cd in CaCd₂Sb₂ by 2.0 Å, and another search could end elsewhere."]}, "run_times": ["structure search with the learned potential PET-MAD and D3 (198 atoms): 422 s on 16 vCPUs (AMD EPYC).", "r²SCAN+rVV10 potentials and edges of a bulk crystal in our DFT code, 2 runs (4 to 5 atoms): 4 s each on 16 vCPUs (AMD EPYC).", "HSE06 band edges of a bulk crystal in our DFT code, 2 runs (4 to 5 atoms): 6 to 7 s each on 16 vCPUs (AMD EPYC).", "r²SCAN+rVV10 relaxation of a slab in our DFT code, 3 runs (70 to 198 atoms): 86 to 1,113 s each on 16 vCPUs (Intel Xeon).", "r²SCAN+rVV10 single point of a slab in our DFT code (198 atoms): 602 s on 60 vCPUs (Intel Xeon).", "r²SCAN+rVV10 single point of a slab in our DFT code, 2 runs (70 to 128 atoms): 182 to 224 s each on 16 vCPUs (Intel Xeon)."]}